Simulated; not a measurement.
{"formula": "InTe", "space_group": "P-6m2", "property": "Bader charges", "method": {"name": "r²SCAN+rVV10, with Bader's analysis of the density", "program": "our DFT code", "known_error": "In our tests on over 100 crystals, our DFT code's and VASP's mean charges of an element differed by 0.01 e in the median, and by about 0.3 e at most, in perchlorates, where our DFT code's match a calculation with all the electrons."}, "notes": ["A Bader charge is not an oxidation state: in a salt it's usually smaller, and in an alloy it also counts how the atoms share the space.", "Our own script averages the atoms' charges, and gives any maximum of the density on a bond between two like atoms of a non-metal or metalloid to those atoms.", "The values leave out spin–orbit coupling.", "The remaining notes are on the crystal's structure and ground state.", "Without spin–orbit coupling, a narrow gap in r²SCAN+rVV10 of a compound of Sb, Te, Hg or Tl can be too wide as well as too narrow."], "structure": {"cell": {"a": 4.312, "c": 17.774}, "sites": [["In", "2g", 0, 0, 0.0782], ["In", "2h", "1/3", "2/3", 0.4218], ["Te", "2g", 0, 0, 0.3443], ["Te", "2i", "2/3", "1/3", 0.1558]], "relaxed_in": "r²SCAN+rVV10", "starting_structure": "a guess, made by putting other elements into another crystal's structure, and relaxing or resizing it with learned potentials"}, "values": {"mean_charges_e": {"In": 0.57, "Te": -0.57}, "mean_basin_volumes_Å3": {"In": 27.6, "Te": 43.9}}, "ground_state": {"method": "r²SCAN+rVV10", "program": "our DFT code", "energy_above_hull_meV_per_atom": 0, "magnetic_order": "none"}, "run_times": {"this_property": ["Our DFT code, r²SCAN+rVV10 single point with Bader charges (8 atoms, 243 k-points): 23 s on 4 vCPUs (AMD EPYC)."]}}